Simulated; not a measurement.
{"material": "Im-3m Ta(110) on Pnma Sb₂Se₃(100)", "family": "metals on semiconductors and insulators", "design": {"substrate": "Sb2Se3", "film": "Ta", "fit": 1}, "method": "One abrupt interface between two stoichiometric slabs in vacuum, at 0 K, with the film strained to the substrate. Indices are on the axes of each space group's standard setting. Each crystal was relaxed beforehand in r²SCAN+rVV10 in VASP. The learned potential PET-MAD ranked its faces and endings, and with D3 chose the arrangement, and but for magnetic metals and some other magnets set the film's thinning and inner displacements and each slab's far face, which DFT holds as they are. r²SCAN+rVV10 in our DFT code (PAW, 480 eV, dipole correction) relaxed up to 6 Å on each side of the interface, and the same atoms of each slab alone, for up to three pairs of endings. The values are those of the pair with the highest work of separation less the cost of its two cuts, which is the potential's less what the bare slabs gain in DFT. Band edges are those of the unstrained bulk crystals in HSE06, plus any spin–orbit shift from r²SCAN in VASP, lined up by the atoms' potentials in each slab's middle, and followed to the interface along any field there.", "check_against_measurements": {"summary": "The barriers were compared with published measurements on 249 pairs, whatever face was measured and with a pair's two barriers related by its measured gap, and were 0.45 eV off for electrons and 0.53 for holes (root mean square), with the largest misses on wide gaps. Their differences between two substrates under one metal beat predicting none, though for electrons only narrowly without the gaps of over 5 eV, but those between two metals on one substrate didn't: they were 0.44 eV off against 0.38, though 70% of those measured at 0.2 eV or more had the right sign. The works were compared with those of 62 pairs, mostly from liquid drops on ceramics or glass and then raised by 28% (the median by which the solid metals' calculated surface energies exceed their liquids' measured surface tensions), and were 0.76 J/m² too high on average, most of all on nitrides, SiC and diamond, and their differences were worse than predicting none (1.04 against 0.54 J/m²). The dipole is unchecked. Where two metals' barriers were calculated to differ by 0.65 eV or more, the measured difference was typically a third of that, so a ranking of metals is the calculation's, and may not hold in real contacts. The 25 electron barriers that were calculated at 0.6 eV or less, with 1.5 eV or more for holes, were 0.5 eV too low on average. About a fifth of the library was added after this comparison: most of its magnets, ordered alloys and semimetals, every crystal of over 24 atoms, and those with Pr, Nd or a noble gas. Eleven electron barriers with those metals, seven of them Cr's, were then 0.77 eV off, or 0.43 without Cr on BN, which was 2.2 eV too low. Three more were stopped unfinished.", "properties": {"electron barrier": {"bar": "missed, with an error in a change of substrate of 0.63 eV, against a bar of 0.40 and 1.31 for predicting no change", "least_change_taken_as_resolved": "0.65 eV"}, "hole barrier": {"bar": "missed, with an error in a change of substrate of 0.80 eV, against a bar of 0.40 and 1.71 for predicting no change", "least_change_taken_as_resolved": "0.8 eV"}}, "failed": {"a barrier's change between two metals on one substrate": "an error of 0.44 eV, against a bar of 0.40 and 0.38 for predicting no change", "work of separation": "an error in a change of 1.04 J/m², against a bar of 0.45 and 0.54 for predicting no change"}}, "known_limit": "Against measurements of liquid metals on crystals with a gap, this method's works of separation did worse than predicting no change. They are those of ideal, clean faces, and can be many times the measured ones, above all on diamond, SiC and nitrides.", "warnings": ["Nothing tests how far the two crystals would react in time, or whether this interface could be grown. Other faces, endings or oxygen contents can give very different values."], "caution": "Some of these results are doubtful; see the notes after them.", "substrate": {"formula": "Sb2Se3", "space_group": "Pnma", "lattice_lengths_A": [11.993, 3.991, 11.636], "face": "(100)", "cells_in_the_ending": 1, "outer_planes_before_relaxing": "Se, SbSe at 0.9 Å, SbSe at 2.0 Å, SbSe at 3.0 Å", "on_the_relaxed_bare_face": "each element's outermost atom lies at a depth of 0.0 Å for Se and 0.9 Å for Sb", "hse06_gap_eV": 1.34, "r2scan_rvv10_gap_without_spin_orbit_coupling_eV": 1.12, "spin_orbit_coupling_included": true, "bare_ionisation_energy_eV": 5.47, "bare_electron_affinity_eV": 4.13}, "film": {"formula": "Ta", "space_group": "Im-3m", "lattice_lengths_A": [3.294, 3.294, 3.294], "face": "(110)", "cells_in_the_ending": 1, "outer_planes_before_relaxing": "Ta, Ta at 2.3 Å", "note": "The lattice lengths are the unstrained crystal's, and the bare levels the strained film's.", "bare_work_function_eV": 4.94}, "fit": "12 cells of Ta(110) on 2 of Sb₂Se₃(100), with [1-12] along [010], in 92.9 Å² and 140 atoms; the film is strained by +2.0% and −1.1% in the plane and −0.4% along its normal", "values": {"electron_barrier_eV": 0.65, "hole_barrier_eV": 0.69, "work_of_separation_J_per_m2": 2.57, "shortest_distance_across_A": 2.5, "interface_dipole_eV": 0.15}, "standard_errors": {}, "definitions": {"electron_barrier_eV": "The substrate's conduction edge less the Fermi level.", "hole_barrier_eV": "The Fermi level less the substrate's valence edge.", "work_of_separation_J_per_m2": "The energy to part the interface into two relaxed slabs, with the film still strained.", "shortest_distance_across_A": "The shortest distance between an atom of the substrate and one of the film.", "interface_dipole_eV": "How far joining raises the film's levels against the substrate's, from where a common vacuum level puts them."}, "search": ["the learned potential PET-MAD, with D3's dispersion, relaxed 32 placings, and has a work of separation of 2.59 J/m² for this one", "Sb₂Se₃ ends, before relaxing and in one cell of its face, in Se, SbSe at 0.9 Å, SbSe at 2.0 Å, SbSe at 3.0 Å"], "other_endings": [], "bonding": "shortest distance across 2.50 Å (Ta–Se, the film's atom first); contacts within 1.17 times their covalent radii and 0.7 Å of both atoms' shortest: Ta–Se 15.1 per nm² at 2.50–3.23 Å, Ta–Sb 7.5 per nm² at 2.73–3.12 Å", "structure": {"cell_A": [[7.983, 0.0, 0.0], [0.0, 11.636, 0.0], [0.0, 0.0, 48.0]], "symbols": "Se Sb Se Se Sb Sb Se Se Sb Se Se Sb Se Se Sb Sb Se Se Sb Se Se Sb Se Se Sb Sb Se Se Sb Se Se Sb Se Se Sb Sb Se Se Sb Se Se Sb Se Se Sb Sb Se Se Sb Se Se Sb Se Se Sb Sb Se Se Sb Se Se Sb Se Se Sb Sb Se Se Sb Se Se Sb Se Se Sb Sb Se Se Sb Se Ta Ta Ta Ta Ta Ta Ta Ta Ta Ta Ta Ta Ta Ta Ta Ta Ta Ta Ta Ta Ta Ta Ta Ta Ta Ta Ta Ta Ta Ta Ta Ta Ta Ta Ta Ta Ta Ta Ta Ta Ta Ta Ta Ta Ta Ta Ta Ta Ta Ta Ta Ta Ta Ta Ta Ta Ta Ta Ta Ta", "substrate_atoms": 80, "positions_from_the_learned_potential_A": [[0.99, 2.22, 6.86], [2.99, 0.53, 7.73], [2.99, 5.28, 7.68], [1.0, 10.08, 8.85], [0.99, 4.04, 8.92], [2.99, 7.88, 9.84], [2.99, 1.49, 10.11], [0.99, 6.42, 10.94], [0.99, 11.21, 11.18], [2.99, 9.39, 12.01], [1.0, 3.57, 12.96], [2.99, 5.38, 13.74], [2.99, 0.63, 13.95], [1.0, 7.3, 14.84], [1.0, 2.0, 15.12], [2.99, 9.64, 15.84], [2.99, 4.33, 16.12], [1.0, 11.0, 17.01], [1.0, 6.26, 17.23], [2.99, 8.07, 18.0], [1.0, 2.25, 18.96], [2.99, 0.44, 19.74], [2.99, 5.18, 19.95], [1.0, 10.15, 20.84], [1.0, 3.82, 21.12], [2.99, 7.81, 21.84], [2.99, 1.49, 22.12], [1.0, 6.45, 23.01], [1.0, 11.2, 23.22], [2.99, 9.39, 24.0], [0.92, 3.49, 24.82], [2.96, 5.73, 25.83], [2.99, 0.62, 25.96], [1.11, 7.17, 27.25], [1.05, 2.24, 27.09], [3.89, 9.43, 27.15], [2.95, 4.13, 27.88], [1.62, 0.88, 30.13], [1.65, 6.41, 29.74], [3.7, 9.33, 29.97], [4.99, 2.22, 6.86], [6.98, 0.53, 7.73], [6.98, 5.28, 7.68], [4.99, 10.08, 8.85], [4.98, 4.04, 8.92], [6.98, 7.88, 9.84], [6.98, 1.49, 10.11], [4.99, 6.42, 10.94], [4.98, 11.21, 11.18], [6.99, 9.39, 12.01], [4.99, 3.57, 12.96], [6.99, 5.38, 13.74], [6.99, 0.63, 13.95], [4.99, 7.3, 14.84], [4.99, 2.0, 15.12], [6.99, 9.64, 15.84], [6.99, 4.33, 16.12], [4.99, 11.0, 17.01], [4.99, 6.26, 17.23], [6.99, 8.07, 18.0], [4.99, 2.25, 18.96], [6.99, 0.44, 19.74], [6.99, 5.18, 19.95], [4.99, 10.15, 20.84], [4.99, 3.82, 21.12], [6.99, 7.81, 21.84], [6.99, 1.49, 22.12], [4.99, 6.45, 23.01], [4.99, 11.2, 23.22], [6.99, 9.39, 24.0], [5.02, 3.63, 24.84], [7.05, 5.19, 25.74], [6.91, 0.58, 25.95], [4.91, 7.01, 27.09], [4.9, 2.21, 27.03], [6.72, 10.12, 27.45], [6.98, 4.07, 28.06], [4.41, 2.88, 30.26], [6.76, 7.46, 29.92], [6.45, 11.25, 29.95], [5.57, 0.88, 41.14], [6.9, 1.85, 38.95], [5.57, 0.88, 36.59], [6.92, 1.84, 34.25], [5.52, 0.97, 31.96], [5.57, 3.79, 41.14], [6.9, 4.76, 38.95], [5.57, 3.79, 36.59], [6.94, 4.79, 34.34], [5.73, 3.85, 32.11], [0.25, 2.82, 41.14], [1.58, 3.79, 38.95], [0.25, 2.82, 36.59], [1.61, 3.79, 34.23], [0.31, 2.74, 32.0], [2.91, 1.85, 41.14], [4.24, 2.82, 38.95], [2.91, 1.85, 36.59], [4.28, 2.82, 34.3], [2.92, 1.89, 32.05], [5.57, 6.7, 41.14], [6.9, 7.67, 38.95], [5.57, 6.7, 36.59], [6.91, 7.69, 34.25], [5.5, 6.63, 32.15], [0.25, 5.73, 41.14], [1.58, 6.7, 38.95], [0.25, 5.73, 36.59], [1.57, 6.7, 34.2], [0.19, 5.6, 31.97], [2.91, 4.76, 41.14], [4.24, 5.73, 38.95], [2.91, 4.76, 36.59], [4.2, 5.7, 34.31], [2.98, 4.76, 31.93], [5.57, 9.6, 41.14], [6.9, 10.58, 38.95], [5.57, 9.61, 36.59], [6.86, 10.55, 34.22], [5.56, 9.6, 31.8], [0.25, 8.63, 41.14], [1.58, 9.61, 38.95], [0.25, 8.64, 36.59], [1.57, 9.61, 34.25], [0.31, 8.59, 32.02], [2.91, 7.66, 41.14], [4.24, 8.64, 38.95], [2.91, 7.67, 36.59], [4.24, 8.65, 34.2], [2.93, 7.69, 31.85], [0.25, 11.54, 41.14], [1.58, 0.88, 38.95], [0.25, 11.55, 36.59], [1.55, 0.86, 34.27], [0.15, 11.5, 31.93], [2.91, 10.57, 41.14], [4.24, 11.55, 38.95], [2.91, 10.58, 36.59], [4.23, 11.55, 34.23], [2.81, 10.67, 31.94]], "relaxed_positions_A": [[0.99, 2.22, 6.86], [2.99, 0.53, 7.73], [2.99, 5.28, 7.68], [1.0, 10.08, 8.85], [0.99, 4.04, 8.92], [2.99, 7.88, 9.84], [2.99, 1.49, 10.11], [0.99, 6.42, 10.94], [0.99, 11.21, 11.18], [2.99, 9.39, 12.01], [1.0, 3.57, 12.96], [2.99, 5.38, 13.74], [2.99, 0.63, 13.95], [1.0, 7.3, 14.84], [1.0, 2.0, 15.12], [2.99, 9.64, 15.84], [2.99, 4.33, 16.12], [1.0, 11.0, 17.01], [1.0, 6.26, 17.23], [2.99, 8.07, 18.0], [1.0, 2.25, 18.96], [2.99, 0.44, 19.74], [2.99, 5.18, 19.95], [1.0, 10.15, 20.84], [1.0, 3.82, 21.12], [2.99, 7.81, 21.84], [2.99, 1.49, 22.12], [1.0, 6.45, 23.01], [1.0, 11.2, 23.22], [2.99, 9.39, 24.0], [0.91, 3.42, 24.79], [2.95, 5.75, 25.83], [3.01, 0.6, 25.97], [1.19, 7.24, 27.29], [1.01, 2.23, 27.1], [3.85, 9.44, 27.1], [2.92, 4.13, 27.85], [1.72, 0.7, 30.07], [1.68, 6.39, 29.76], [3.71, 9.29, 29.98], [4.99, 2.22, 6.86], [6.98, 0.53, 7.73], [6.98, 5.28, 7.68], [4.99, 10.08, 8.85], [4.98, 4.04, 8.92], [6.98, 7.88, 9.84], [6.98, 1.49, 10.11], [4.99, 6.42, 10.94], [4.98, 11.21, 11.18], [6.99, 9.39, 12.01], [4.99, 3.57, 12.96], [6.99, 5.38, 13.74], [6.99, 0.63, 13.95], [4.99, 7.3, 14.84], [4.99, 2.0, 15.12], [6.99, 9.64, 15.84], [6.99, 4.33, 16.12], [4.99, 11.0, 17.01], [4.99, 6.26, 17.23], [6.99, 8.07, 18.0], [4.99, 2.25, 18.96], [6.99, 0.44, 19.74], [6.99, 5.18, 19.95], [4.99, 10.15, 20.84], [4.99, 3.82, 21.12], [6.99, 7.81, 21.84], [6.99, 1.49, 22.12], [4.99, 6.45, 23.01], [4.99, 11.2, 23.22], [6.99, 9.39, 24.0], [5.0, 3.61, 24.83], [7.03, 5.16, 25.66], [6.88, 0.56, 25.97], [4.92, 7.03, 27.07], [4.88, 2.22, 27.04], [6.72, 10.05, 27.4], [7.0, 4.12, 28.01], [4.39, 2.88, 30.24], [6.8, 7.51, 29.93], [6.44, 11.32, 29.95], [5.57, 0.89, 41.14], [6.9, 1.86, 38.95], [5.57, 0.89, 36.59], [6.91, 1.87, 34.3], [5.49, 0.99, 31.98], [5.57, 3.8, 41.14], [6.9, 4.77, 38.95], [5.57, 3.8, 36.59], [6.94, 4.79, 34.35], [5.71, 3.86, 32.12], [0.25, 2.83, 41.14], [1.58, 3.8, 38.95], [0.25, 2.83, 36.59], [1.6, 3.8, 34.27], [0.29, 2.8, 32.07], [2.91, 1.86, 41.14], [4.24, 2.83, 38.95], [2.91, 1.86, 36.59], [4.26, 2.82, 34.31], [2.88, 1.87, 32.02], [5.57, 6.71, 41.14], [6.9, 7.68, 38.95], [5.57, 6.71, 36.59], [6.92, 7.69, 34.26], [5.47, 6.63, 32.16], [0.25, 5.74, 41.14], [1.58, 6.71, 38.95], [0.25, 5.74, 36.59], [1.59, 6.72, 34.24], [0.19, 5.65, 31.99], [2.91, 4.77, 41.14], [4.24, 5.74, 38.95], [2.91, 4.77, 36.59], [4.22, 5.71, 34.33], [2.94, 4.76, 31.92], [5.57, 9.62, 41.14], [6.9, 10.59, 38.95], [5.57, 9.62, 36.59], [6.87, 10.58, 34.23], [5.58, 9.66, 31.84], [0.25, 8.65, 41.14], [1.58, 9.62, 38.95], [0.25, 8.65, 36.59], [1.56, 9.62, 34.29], [0.31, 8.65, 32.04], [2.91, 7.68, 41.14], [4.24, 8.65, 38.95], [2.91, 7.68, 36.59], [4.25, 8.66, 34.22], [2.94, 7.72, 31.87], [0.25, 11.56, 41.14], [1.58, 0.89, 38.95], [0.25, 11.56, 36.59], [1.55, 0.87, 34.3], [0.16, 11.53, 31.92], [2.91, 10.59, 41.14], [4.24, 11.56, 38.95], [2.91, 10.59, 36.59], [4.23, 11.56, 34.3], [2.87, 10.68, 31.93]], "largest_force_eV_per_A": 0.052}, "notes_on_the_results": {"warnings": ["The joined cell has rearranged, moving an atom of Se in Sb₂Se₃ by 3.8 Å, and another search could end elsewhere.", "The crystals have begun to react or mix, and the values include that. These atoms have lost at least half of their shortest bonds to their own crystal, and are bonded to the other: 4 Se of Sb₂Se₃ (from Sb to Ta) and 2 Sb of Sb₂Se₃ (from Se to Ta)."]}, "run_times": ["structure search with the learned potential PET-MAD and D3 (140 atoms): 223 s on 16 vCPUs (AMD EPYC).", "r²SCAN+rVV10 potentials and edges of a bulk crystal in our DFT code (20 atoms): 27 s on 16 vCPUs (AMD EPYC).", "HSE06 band edges of a bulk crystal in our DFT code (20 atoms): 43 s on 16 vCPUs (AMD EPYC).", "r²SCAN+rVV10 relaxation of a slab in our DFT code, 3 runs (60 to 140 atoms): 78 to 435 s each on 16 vCPUs (Intel Xeon).", "r²SCAN+rVV10 single point of a slab in our DFT code (140 atoms): 334 s on 60 vCPUs (Intel Xeon).", "r²SCAN+rVV10 single point of a slab in our DFT code, 2 runs (60 to 80 atoms): 95 to 258 s each on 16 vCPUs (Intel Xeon)."]}